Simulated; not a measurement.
{"series": "Thermal ALD on η₂-CuAl(001) from [Cu(iPr-amd)]2", "what_changes": "the co-reactant", "about": "These values are gathered from the members' own records, and the series may have further members that aren't given here. A pair of members is compared in the methods that have both. The methods disagree on it if two put it in opposite orders, each by more than any stated margin, and it's otherwise too close to tell if one is within that margin. Signs are counted likewise. A percentage is null where the mean size is within the margin. Agreement between methods doesn't show that they're right.", "quantities": [{"quantity": "the lowest temperature at which the film grows, limited or not, in K", "methods_and_checks": ["Our own mean-field simulations of thermal ALD on one face of the film, every 25 °C from 50 to 650 °C, with rate constants from plane-wave DFT: rev-vdW-DF2's structures and vibrations, and each functional's single points. Doses are 10 Pa of the precursor for 2 s and 100 Pa of each co-reactant for 10 s. optB88-vdW is close kin to rev-vdW-DF2, and RPBE has no dispersion, which can give a molecule a false barrier to landing. The model has only the film's own surface and buries free carbon only where a quantity says so, so it can miss the decomposition that ends a real window. It assumes that by-products never return, so that an uphill cycle can run, that a dose of Si or B limits itself, and that just one layer of a compound film can react in a cycle, and mixes freely. It also assumes that H and a co-reactant's own species don't crowd the precursor's, though in DFT's layers they do. Many windows rest on that, so a note gives rev-vdW-DF2's value with shared crowding where it differs. Each cycle has its own list of steps, whose choice can change a carbon-bearing precursor's growth hundreds of times, and decide whether there is any. A full layer can jam, since a step's products need their whole size in it, which can give a false lack of growth. Growth can be very sensitive to those sizes: making one residue 7% smaller cut one cycle's a hundredfold, and giving fragments that differ only in H their own sizes, in place of one, moved some onsets by over 200 K, in several functionals alike. Growth counts as the film's where it's near its composition, the precursor doesn't go on depositing with its residues, and no one foreign solid stays favoured, with over one atom a nm² of its foreign elements on the face, through all the doses (in unlimited growth, the precursor's) of the last cycle, or of most of the last ones where they swing. One usually is after some dose, so a real film may be impure. Growth doesn't count as self-limited where a longer dose of the precursor, or of a co-reactant with Al or Zn, was found to raise the deposit steeply, to several layers. All four functionals put every checked deposition from a halide, a carbonyl or RuO4 too far uphill, by about half of its enthalpy's mean size, so a lack of growth, or etching, may be false even where they agree. This model missed our pass mark against published processes (70% of each outcome right, and temperatures within 50 K, better than guessing their median and 75% in order). So did an earlier version, whose cases guided its changes. It ran at its own doses, on flat faces, and is fitted to no case, but wasn't built blind to any. Growth counted, self-limited or not, at any temperature that the paper tried, unless one foreign solid stayed favoured. The figures are rev-vdW-DF2's. Its new cases are too few for a pass. Of 6 processes that grew the metal, it grew it in 3, but all of those are just old cases with one more dose. In 6 that grew an oxide or a nitride, it grew no metal, but nothing else either. For 7 precursors, its temperatures of decomposition were a mean 219 K from the published ones (42% of the absolute temperature; +162 K with its sign), or 120 K (23%; +40 K) if their carbon can become graphite, against 85 K for guessing their median. Many of the published ones are only upper bounds, and one is disputed. On the old cases, which are no test of the changes, it grew the metal in 19 of the 24 that did (RPBE in 4, and rev-vdW-DF2 in 2 if every adsorbate crowds every other), and wrongly in 3 of the 11 that didn't. It was off by 78 K (16%; +58 K) in 18 lowest reported temperatures of growth, against 47 K for guessing, and by 267 K (50%; +255 K) in 8 of decomposition, or 126 K (24%; +37 K) with graphite, against 86 K. Temperatures outside 50 to 650 °C count as those ends, and without graphite 9 of the 15 precursors didn't decompose below 650 °C. Most of the processes that grew the metal burn the ligands of Ru, Rh or Ir, and none confirms the model's growth from a chloride, or of a silicide or an aluminide. The model also missed our pass mark on published processes for Co, Cu, Ni, Pt, W and four nitrides, with no silicide or aluminide among them. They were listed beforehand, but the model was then changed after runs on closely related cycles, and a few weren't calculated. In rev-vdW-DF2 it grew the metal in 13 of 15 that did (7 if every adsorbate crowds every other, and 4 in RPBE), though two of those were only a Cu precursor's own decomposition. The count stayed at 13 until more of nitrogen's steps were added, which made it 14, but that came after these results had been seen, so the gain is no test. It grew the metal in just 2 of 12 more that had been set aside as poorer tests. It grew a conducting nitride in 2 of 10 that did, and only from 450 °C. Of 28 that gave an oxide, another nitride or nothing, it wrongly grew the conductor in 11 (4 with that crowding), and nothing in 14. With O₂ or O₃ as the only co-reactant, all 12 processes of Co, Cu, Ni and W really gave oxides, but it gave the metal in 7. It was off by a mean 122 K (23% of the absolute temperature; +89 K with its sign) in 11 lowest reported temperatures of growth, most of all on the nitrides, against 79 K for guessing their median. In 11 temperatures of decomposition, many only bounds and none on Cu or Ni, it was off by 264 K (51%; +264 K), or 135 K (26%; +84 K) with graphite, against 66 K. Those figures count as 650 °C the 2 that didn't grow below that, and the 7 that didn't decompose (1 with graphite)."], "members": [{"member": "Al(C2H5)3", "note": "None up to 923 K in rev-vdW-DF2, r²SCAN+rVV10, optB88-vdW and RPBE. The cycles already deposit from 573 K in optB88-vdW (solid C), and only the favouring of that solid keeps this from counting. How much of it would form wasn't calculated. Any metal from the precursor by itself grows at this compound face's rates, though it would soon cover the face, so such growth may be false. As the precursor lands, a ligand already lets go of much of its hold on the metal, so its binding includes that, and its first barriers aren't those of the whole molecule. Whether a search finds such a form is partly chance, and can make similar precursors' binding differ by over 2 eV. The precursor's carbon has no sink in the model's main runs, so any that stays shuts the face, and limits the growth by assumption. A lack of deposition by the precursor alone, or a window's upper end, is therefore no sign that it's stable. In the other limit, if its carbon can also become graphite with no barrier, which may be too easy, the precursor alone first goes on depositing at 525 °C in rev-vdW-DF2. Only bare C atoms and chains become graphite, so any other fragments can jam the face, and delay that by over 100 K. At 300 to 325 °C in optB88-vdW the cycles don't settle, but swing, and their mean is given. Such swings need the model's uniform layer, and may not be real."}, {"member": "Al(CH3)2Cl and then H2", "note": "None up to 923 K in r²SCAN+rVV10 and optB88-vdW. With shared crowding, 748 K. The cycles already deposit from 723 K in RPBE (solid C), and only the favouring of that solid keeps this from counting. How much of it would form wasn't calculated. Any metal from the precursor by itself grows at this compound face's rates, though it would soon cover the face, so such growth may be false. As the precursor lands, a ligand already lets go of much of its hold on the metal, so its binding includes that, and its first barriers aren't those of the whole molecule. Whether a search finds such a form is partly chance, and can make similar precursors' binding differ by over 2 eV. The precursor's carbon has no sink in the model's main runs, so any that stays shuts the face, and limits the growth by assumption. A lack of deposition by the precursor alone, or a window's upper end, is therefore no sign that it's stable. In the other limit, if its carbon can also become graphite with no barrier, which may be too easy, the precursor alone first goes on depositing at 525 °C in rev-vdW-DF2. Only bare C atoms and chains become graphite, so any other fragments can jam the face, and delay that by over 100 K. Growth counts as self-limited at 625 to 650 °C in RPBE, though it's unlimited at a lower temperature. Only thresholds tell the two apart, so it may still rise in step with the dose. At 275 °C in optB88-vdW, where no growth is given, Cu starts to deposit within 200 more cycles, though perhaps not as the pure film. A functional was run so long at one temperature at most, so growth may start late at others too. Near or below the simulated amounts of CH3* and Cl*, DFT's layers rebuild the face or react, so their saturation is unsure, and a real face may go on reacting.", "rev-vdW-DF2": 773.0, "RPBE": 748.0}, {"member": "Al(CH3)3", "note": "None up to 923 K in rev-vdW-DF2, r²SCAN+rVV10, optB88-vdW and RPBE. Any metal from the precursor by itself grows at this compound face's rates, though it would soon cover the face, so such growth may be false. As the precursor lands, a ligand already lets go of much of its hold on the metal, so its binding includes that, and its first barriers aren't those of the whole molecule. Whether a search finds such a form is partly chance, and can make similar precursors' binding differ by over 2 eV. The precursor's carbon has no sink in the model's main runs, so any that stays shuts the face, and limits the growth by assumption. A lack of deposition by the precursor alone, or a window's upper end, is therefore no sign that it's stable. In the other limit, if its carbon can also become graphite with no barrier, which may be too easy, the precursor alone first goes on depositing at 525 °C in rev-vdW-DF2. Only bare C atoms and chains become graphite, so any other fragments can jam the face, and delay that by over 100 K. Near or below the simulated amounts of CH3*, DFT's layers rebuild the face or react, so their saturation is unsure, and a real face may go on reacting."}, {"member": "Al(CH3)3 and then H2", "note": "None up to 923 K in rev-vdW-DF2, r²SCAN+rVV10, optB88-vdW and RPBE. The cycles already deposit from 623 K in rev-vdW-DF2 (solid C) and 623 K in optB88-vdW (solid C), and only the favouring of that solid keeps this from counting. How much of it would form wasn't calculated. Any metal from the precursor by itself grows at this compound face's rates, though it would soon cover the face, so such growth may be false. As the precursor lands, a ligand already lets go of much of its hold on the metal, so its binding includes that, and its first barriers aren't those of the whole molecule. Whether a search finds such a form is partly chance, and can make similar precursors' binding differ by over 2 eV. The precursor's carbon has no sink in the model's main runs, so any that stays shuts the face, and limits the growth by assumption. A lack of deposition by the precursor alone, or a window's upper end, is therefore no sign that it's stable. In the other limit, if its carbon can also become graphite with no barrier, which may be too easy, the precursor alone first goes on depositing at 525 °C in rev-vdW-DF2. Only bare C atoms and chains become graphite, so any other fragments can jam the face, and delay that by over 100 K. At 275 °C in optB88-vdW the cycles don't settle, but swing, and their mean is given. Such swings need the model's uniform layer, and may not be real. Near or below the simulated amounts of CH3*, DFT's layers rebuild the face or react, so their saturation is unsure, and a real face may go on reacting."}, {"member": "Al(CH3CH(CH2)CH3)3", "note": "None up to 923 K in r²SCAN+rVV10, optB88-vdW and RPBE. Perhaps lower in rev-vdW-DF2. With shared crowding, none. Any metal from the precursor by itself grows at this compound face's rates, though it would soon cover the face, so such growth may be false. As the precursor lands, a ligand already lets go of much of its hold on the metal, so its binding includes that, and its first barriers aren't those of the whole molecule. Whether a search finds such a form is partly chance, and can make similar precursors' binding differ by over 2 eV. The precursor's carbon has no sink in the model's main runs, so any that stays shuts the face, and limits the growth by assumption. A lack of deposition by the precursor alone, or a window's upper end, is therefore no sign that it's stable. In the other limit, if its carbon can also become graphite with no barrier, which may be too easy, the precursor alone first goes on depositing at 525 °C in rev-vdW-DF2. Only bare C atoms and chains become graphite, so any other fragments can jam the face, and delay that by over 100 K. Growth counts as self-limited at 525 to 650 °C in RPBE, though it's unlimited at a lower temperature. Only thresholds tell the two apart, so it may still rise in step with the dose. At 350 °C in optB88-vdW the cycles don't settle, but swing, and their mean is given. Such swings need the model's uniform layer, and may not be real.", "rev-vdW-DF2": 323.0}, {"member": "Al(N(CH3)2)3 and then H2", "note": "None up to 923 K in rev-vdW-DF2, r²SCAN+rVV10, optB88-vdW and RPBE. Any metal from the precursor by itself grows at this compound face's rates, though it would soon cover the face, so such growth may be false. As the precursor lands, a ligand already lets go of much of its hold on the metal, so its binding includes that, and its first barriers aren't those of the whole molecule. Whether a search finds such a form is partly chance, and can make similar precursors' binding differ by over 2 eV. The precursor's carbon has no sink in the model's main runs, so any that stays shuts the face, and limits the growth by assumption. A lack of deposition by the precursor alone, or a window's upper end, is therefore no sign that it's stable. In the other limit, if its carbon can also become graphite with no barrier, which may be too easy, the precursor alone first goes on depositing at 525 °C in rev-vdW-DF2. Only bare C atoms and chains become graphite, so any other fragments can jam the face, and delay that by over 100 K. In rev-vdW-DF2 at 350 to 400 °C a dose converts or removes nearly all of the main solid in the one layer within reach, so with a deeper reach it might go on."}, {"member": "AlCl3 and then H2", "note": "None up to 923 K in rev-vdW-DF2, r²SCAN+rVV10, optB88-vdW and RPBE. Any metal from the precursor by itself grows at this compound face's rates, though it would soon cover the face, so such growth may be false. As the precursor lands, a ligand already lets go of much of its hold on the metal, so its binding includes that, and its first barriers aren't those of the whole molecule. Whether a search finds such a form is partly chance, and can make similar precursors' binding differ by over 2 eV. The precursor's carbon has no sink in the model's main runs, so any that stays shuts the face, and limits the growth by assumption. A lack of deposition by the precursor alone, or a window's upper end, is therefore no sign that it's stable. In the other limit, if its carbon can also become graphite with no barrier, which may be too easy, the precursor alone first goes on depositing at 525 °C in rev-vdW-DF2. Only bare C atoms and chains become graphite, so any other fragments can jam the face, and delay that by over 100 K. Near or below the simulated amounts of Cl*, DFT's layers rebuild the face or react, so their saturation is unsure, and a real face may go on reacting."}, {"member": "AlH(CH3)2", "note": "None up to 923 K in r²SCAN+rVV10 and RPBE. Perhaps lower in rev-vdW-DF2 and optB88-vdW. With shared crowding, none. Any metal from the precursor by itself grows at this compound face's rates, though it would soon cover the face, so such growth may be false. As the precursor lands, a ligand already lets go of much of its hold on the metal, so its binding includes that, and its first barriers aren't those of the whole molecule. Whether a search finds such a form is partly chance, and can make similar precursors' binding differ by over 2 eV. The precursor's carbon has no sink in the model's main runs, so any that stays shuts the face, and limits the growth by assumption. A lack of deposition by the precursor alone, or a window's upper end, is therefore no sign that it's stable. In the other limit, if its carbon can also become graphite with no barrier, which may be too easy, the precursor alone first goes on depositing at 525 °C in rev-vdW-DF2. Only bare C atoms and chains become graphite, so any other fragments can jam the face, and delay that by over 100 K. In rev-vdW-DF2 at 325 to 400 °C a dose converts or removes nearly all of the main solid in the one layer within reach, so with a deeper reach it might go on.", "rev-vdW-DF2": 323.0, "optB88-vdW": 323.0}, {"member": "AlH3(N(CH3)3)", "note": "None up to 923 K in rev-vdW-DF2, r²SCAN+rVV10 and RPBE. Perhaps lower in optB88-vdW. Any metal from the precursor by itself grows at this compound face's rates, though it would soon cover the face, so such growth may be false. As the precursor lands, a ligand already lets go of much of its hold on the metal, so its binding includes that, and its first barriers aren't those of the whole molecule. Whether a search finds such a form is partly chance, and can make similar precursors' binding differ by over 2 eV. The precursor's carbon has no sink in the model's main runs, so any that stays shuts the face, and limits the growth by assumption. A lack of deposition by the precursor alone, or a window's upper end, is therefore no sign that it's stable. In the other limit, if its carbon can also become graphite with no barrier, which may be too easy, the precursor alone first goes on depositing at 525 °C in rev-vdW-DF2. Only bare C atoms and chains become graphite, so any other fragments can jam the face, and delay that by over 100 K. In rev-vdW-DF2 at 400 °C a dose converts or removes nearly all of the main solid in the one layer within reach, so with a deeper reach it might go on.", "optB88-vdW": 323.0}, {"member": "AlI3 and then H2", "note": "None up to 923 K in rev-vdW-DF2, r²SCAN+rVV10, optB88-vdW and RPBE. Any metal from the precursor by itself grows at this compound face's rates, though it would soon cover the face, so such growth may be false. As the precursor lands, a ligand already lets go of much of its hold on the metal, so its binding includes that, and its first barriers aren't those of the whole molecule. Whether a search finds such a form is partly chance, and can make similar precursors' binding differ by over 2 eV. The precursor's carbon has no sink in the model's main runs, so any that stays shuts the face, and limits the growth by assumption. A lack of deposition by the precursor alone, or a window's upper end, is therefore no sign that it's stable. In the other limit, if its carbon can also become graphite with no barrier, which may be too easy, the precursor alone first goes on depositing at 525 °C in rev-vdW-DF2. Only bare C atoms and chains become graphite, so any other fragments can jam the face, and delay that by over 100 K. Up to 400 °C the film is etched as CuI in only some functionals (350 to 400 °C in RPBE), so that may be their error. At 350 °C that gas's vapour pressure is about 1e-5 Pa in rev-vdW-DF2, 1e-9 Pa in r²SCAN+rVV10, 1e-6 Pa in optB88-vdW and 1e2 Pa in RPBE."}]}, {"quantity": "the width of the film's window of self-limited growth up to 400 °C, in K (25 for each temperature in it)", "methods_and_checks": ["Our own mean-field simulations of thermal ALD on one face of the film, every 25 °C from 50 to 650 °C, with rate constants from plane-wave DFT: rev-vdW-DF2's structures and vibrations, and each functional's single points. Doses are 10 Pa of the precursor for 2 s and 100 Pa of each co-reactant for 10 s. optB88-vdW is close kin to rev-vdW-DF2, and RPBE has no dispersion, which can give a molecule a false barrier to landing. The model has only the film's own surface and buries free carbon only where a quantity says so, so it can miss the decomposition that ends a real window. It assumes that by-products never return, so that an uphill cycle can run, that a dose of Si or B limits itself, and that just one layer of a compound film can react in a cycle, and mixes freely. It also assumes that H and a co-reactant's own species don't crowd the precursor's, though in DFT's layers they do. Many windows rest on that, so a note gives rev-vdW-DF2's value with shared crowding where it differs. Each cycle has its own list of steps, whose choice can change a carbon-bearing precursor's growth hundreds of times, and decide whether there is any. A full layer can jam, since a step's products need their whole size in it, which can give a false lack of growth. Growth can be very sensitive to those sizes: making one residue 7% smaller cut one cycle's a hundredfold, and giving fragments that differ only in H their own sizes, in place of one, moved some onsets by over 200 K, in several functionals alike. Growth counts as the film's where it's near its composition, the precursor doesn't go on depositing with its residues, and no one foreign solid stays favoured, with over one atom a nm² of its foreign elements on the face, through all the doses (in unlimited growth, the precursor's) of the last cycle, or of most of the last ones where they swing. One usually is after some dose, so a real film may be impure. Growth doesn't count as self-limited where a longer dose of the precursor, or of a co-reactant with Al or Zn, was found to raise the deposit steeply, to several layers. All four functionals put every checked deposition from a halide, a carbonyl or RuO4 too far uphill, by about half of its enthalpy's mean size, so a lack of growth, or etching, may be false even where they agree. This model missed our pass mark against published processes (70% of each outcome right, and temperatures within 50 K, better than guessing their median and 75% in order). So did an earlier version, whose cases guided its changes. It ran at its own doses, on flat faces, and is fitted to no case, but wasn't built blind to any. Growth counted, self-limited or not, at any temperature that the paper tried, unless one foreign solid stayed favoured. The figures are rev-vdW-DF2's. Its new cases are too few for a pass. Of 6 processes that grew the metal, it grew it in 3, but all of those are just old cases with one more dose. In 6 that grew an oxide or a nitride, it grew no metal, but nothing else either. For 7 precursors, its temperatures of decomposition were a mean 219 K from the published ones (42% of the absolute temperature; +162 K with its sign), or 120 K (23%; +40 K) if their carbon can become graphite, against 85 K for guessing their median. Many of the published ones are only upper bounds, and one is disputed. On the old cases, which are no test of the changes, it grew the metal in 19 of the 24 that did (RPBE in 4, and rev-vdW-DF2 in 2 if every adsorbate crowds every other), and wrongly in 3 of the 11 that didn't. It was off by 78 K (16%; +58 K) in 18 lowest reported temperatures of growth, against 47 K for guessing, and by 267 K (50%; +255 K) in 8 of decomposition, or 126 K (24%; +37 K) with graphite, against 86 K. Temperatures outside 50 to 650 °C count as those ends, and without graphite 9 of the 15 precursors didn't decompose below 650 °C. Most of the processes that grew the metal burn the ligands of Ru, Rh or Ir, and none confirms the model's growth from a chloride, or of a silicide or an aluminide. The model also missed our pass mark on published processes for Co, Cu, Ni, Pt, W and four nitrides, with no silicide or aluminide among them. They were listed beforehand, but the model was then changed after runs on closely related cycles, and a few weren't calculated. In rev-vdW-DF2 it grew the metal in 13 of 15 that did (7 if every adsorbate crowds every other, and 4 in RPBE), though two of those were only a Cu precursor's own decomposition. The count stayed at 13 until more of nitrogen's steps were added, which made it 14, but that came after these results had been seen, so the gain is no test. It grew the metal in just 2 of 12 more that had been set aside as poorer tests. It grew a conducting nitride in 2 of 10 that did, and only from 450 °C. Of 28 that gave an oxide, another nitride or nothing, it wrongly grew the conductor in 11 (4 with that crowding), and nothing in 14. With O₂ or O₃ as the only co-reactant, all 12 processes of Co, Cu, Ni and W really gave oxides, but it gave the metal in 7. It was off by a mean 122 K (23% of the absolute temperature; +89 K with its sign) in 11 lowest reported temperatures of growth, most of all on the nitrides, against 79 K for guessing their median. In 11 temperatures of decomposition, many only bounds and none on Cu or Ni, it was off by 264 K (51%; +264 K), or 135 K (26%; +84 K) with graphite, against 66 K. Those figures count as 650 °C the 2 that didn't grow below that, and the 7 that didn't decompose (1 with graphite)."], "members": [{"member": "Al(C2H5)3", "note": "Any metal from the precursor by itself grows at this compound face's rates, though it would soon cover the face, so such growth may be false. As the precursor lands, a ligand already lets go of much of its hold on the metal, so its binding includes that, and its first barriers aren't those of the whole molecule. Whether a search finds such a form is partly chance, and can make similar precursors' binding differ by over 2 eV. The precursor's carbon has no sink in the model's main runs, so any that stays shuts the face, and limits the growth by assumption. A lack of deposition by the precursor alone, or a window's upper end, is therefore no sign that it's stable. In the other limit, if its carbon can also become graphite with no barrier, which may be too easy, the precursor alone first goes on depositing at 525 °C in rev-vdW-DF2. Only bare C atoms and chains become graphite, so any other fragments can jam the face, and delay that by over 100 K. At 300 to 325 °C in optB88-vdW the cycles don't settle, but swing, and their mean is given. Such swings need the model's uniform layer, and may not be real.", "rev-vdW-DF2": 0.0, "r²SCAN+rVV10": 0.0, "optB88-vdW": 0.0, "RPBE": 0.0}, {"member": "Al(CH3)2Cl and then H2", "note": "Any metal from the precursor by itself grows at this compound face's rates, though it would soon cover the face, so such growth may be false. As the precursor lands, a ligand already lets go of much of its hold on the metal, so its binding includes that, and its first barriers aren't those of the whole molecule. Whether a search finds such a form is partly chance, and can make similar precursors' binding differ by over 2 eV. The precursor's carbon has no sink in the model's main runs, so any that stays shuts the face, and limits the growth by assumption. A lack of deposition by the precursor alone, or a window's upper end, is therefore no sign that it's stable. In the other limit, if its carbon can also become graphite with no barrier, which may be too easy, the precursor alone first goes on depositing at 525 °C in rev-vdW-DF2. Only bare C atoms and chains become graphite, so any other fragments can jam the face, and delay that by over 100 K. Growth counts as self-limited at 625 to 650 °C in RPBE, though it's unlimited at a lower temperature. Only thresholds tell the two apart, so it may still rise in step with the dose. At 275 °C in optB88-vdW, where no growth is given, Cu starts to deposit within 200 more cycles, though perhaps not as the pure film. A functional was run so long at one temperature at most, so growth may start late at others too. Near or below the simulated amounts of CH3* and Cl*, DFT's layers rebuild the face or react, so their saturation is unsure, and a real face may go on reacting.", "rev-vdW-DF2": 0.0, "r²SCAN+rVV10": 0.0, "optB88-vdW": 0.0, "RPBE": 0.0}, {"member": "Al(CH3)3", "note": "Any metal from the precursor by itself grows at this compound face's rates, though it would soon cover the face, so such growth may be false. As the precursor lands, a ligand already lets go of much of its hold on the metal, so its binding includes that, and its first barriers aren't those of the whole molecule. Whether a search finds such a form is partly chance, and can make similar precursors' binding differ by over 2 eV. The precursor's carbon has no sink in the model's main runs, so any that stays shuts the face, and limits the growth by assumption. A lack of deposition by the precursor alone, or a window's upper end, is therefore no sign that it's stable. In the other limit, if its carbon can also become graphite with no barrier, which may be too easy, the precursor alone first goes on depositing at 525 °C in rev-vdW-DF2. Only bare C atoms and chains become graphite, so any other fragments can jam the face, and delay that by over 100 K. Near or below the simulated amounts of CH3*, DFT's layers rebuild the face or react, so their saturation is unsure, and a real face may go on reacting.", "rev-vdW-DF2": 0.0, "r²SCAN+rVV10": 0.0, "optB88-vdW": 0.0, "RPBE": 0.0}, {"member": "Al(CH3)3 and then H2", "note": "Any metal from the precursor by itself grows at this compound face's rates, though it would soon cover the face, so such growth may be false. As the precursor lands, a ligand already lets go of much of its hold on the metal, so its binding includes that, and its first barriers aren't those of the whole molecule. Whether a search finds such a form is partly chance, and can make similar precursors' binding differ by over 2 eV. The precursor's carbon has no sink in the model's main runs, so any that stays shuts the face, and limits the growth by assumption. A lack of deposition by the precursor alone, or a window's upper end, is therefore no sign that it's stable. In the other limit, if its carbon can also become graphite with no barrier, which may be too easy, the precursor alone first goes on depositing at 525 °C in rev-vdW-DF2. Only bare C atoms and chains become graphite, so any other fragments can jam the face, and delay that by over 100 K. At 275 °C in optB88-vdW the cycles don't settle, but swing, and their mean is given. Such swings need the model's uniform layer, and may not be real. Near or below the simulated amounts of CH3*, DFT's layers rebuild the face or react, so their saturation is unsure, and a real face may go on reacting.", "rev-vdW-DF2": 0.0, "r²SCAN+rVV10": 0.0, "optB88-vdW": 0.0, "RPBE": 0.0}, {"member": "Al(CH3CH(CH2)CH3)3", "note": "Any metal from the precursor by itself grows at this compound face's rates, though it would soon cover the face, so such growth may be false. As the precursor lands, a ligand already lets go of much of its hold on the metal, so its binding includes that, and its first barriers aren't those of the whole molecule. Whether a search finds such a form is partly chance, and can make similar precursors' binding differ by over 2 eV. The precursor's carbon has no sink in the model's main runs, so any that stays shuts the face, and limits the growth by assumption. A lack of deposition by the precursor alone, or a window's upper end, is therefore no sign that it's stable. In the other limit, if its carbon can also become graphite with no barrier, which may be too easy, the precursor alone first goes on depositing at 525 °C in rev-vdW-DF2. Only bare C atoms and chains become graphite, so any other fragments can jam the face, and delay that by over 100 K. Growth counts as self-limited at 525 to 650 °C in RPBE, though it's unlimited at a lower temperature. Only thresholds tell the two apart, so it may still rise in step with the dose. At 350 °C in optB88-vdW the cycles don't settle, but swing, and their mean is given. Such swings need the model's uniform layer, and may not be real.", "rev-vdW-DF2": 0.0, "r²SCAN+rVV10": 0.0, "optB88-vdW": 0.0, "RPBE": 0.0}, {"member": "Al(N(CH3)2)3 and then H2", "note": "Any metal from the precursor by itself grows at this compound face's rates, though it would soon cover the face, so such growth may be false. As the precursor lands, a ligand already lets go of much of its hold on the metal, so its binding includes that, and its first barriers aren't those of the whole molecule. Whether a search finds such a form is partly chance, and can make similar precursors' binding differ by over 2 eV. The precursor's carbon has no sink in the model's main runs, so any that stays shuts the face, and limits the growth by assumption. A lack of deposition by the precursor alone, or a window's upper end, is therefore no sign that it's stable. In the other limit, if its carbon can also become graphite with no barrier, which may be too easy, the precursor alone first goes on depositing at 525 °C in rev-vdW-DF2. Only bare C atoms and chains become graphite, so any other fragments can jam the face, and delay that by over 100 K. In rev-vdW-DF2 at 350 to 400 °C a dose converts or removes nearly all of the main solid in the one layer within reach, so with a deeper reach it might go on.", "rev-vdW-DF2": 0.0, "r²SCAN+rVV10": 0.0, "optB88-vdW": 0.0, "RPBE": 0.0}, {"member": "AlCl3 and then H2", "note": "Any metal from the precursor by itself grows at this compound face's rates, though it would soon cover the face, so such growth may be false. As the precursor lands, a ligand already lets go of much of its hold on the metal, so its binding includes that, and its first barriers aren't those of the whole molecule. Whether a search finds such a form is partly chance, and can make similar precursors' binding differ by over 2 eV. The precursor's carbon has no sink in the model's main runs, so any that stays shuts the face, and limits the growth by assumption. A lack of deposition by the precursor alone, or a window's upper end, is therefore no sign that it's stable. In the other limit, if its carbon can also become graphite with no barrier, which may be too easy, the precursor alone first goes on depositing at 525 °C in rev-vdW-DF2. Only bare C atoms and chains become graphite, so any other fragments can jam the face, and delay that by over 100 K. Near or below the simulated amounts of Cl*, DFT's layers rebuild the face or react, so their saturation is unsure, and a real face may go on reacting.", "rev-vdW-DF2": 0.0, "r²SCAN+rVV10": 0.0, "optB88-vdW": 0.0, "RPBE": 0.0}, {"member": "AlH(CH3)2", "note": "With shared crowding, 0 K. Any metal from the precursor by itself grows at this compound face's rates, though it would soon cover the face, so such growth may be false. As the precursor lands, a ligand already lets go of much of its hold on the metal, so its binding includes that, and its first barriers aren't those of the whole molecule. Whether a search finds such a form is partly chance, and can make similar precursors' binding differ by over 2 eV. The precursor's carbon has no sink in the model's main runs, so any that stays shuts the face, and limits the growth by assumption. A lack of deposition by the precursor alone, or a window's upper end, is therefore no sign that it's stable. In the other limit, if its carbon can also become graphite with no barrier, which may be too easy, the precursor alone first goes on depositing at 525 °C in rev-vdW-DF2. Only bare C atoms and chains become graphite, so any other fragments can jam the face, and delay that by over 100 K. In rev-vdW-DF2 at 325 to 400 °C a dose converts or removes nearly all of the main solid in the one layer within reach, so with a deeper reach it might go on.", "rev-vdW-DF2": 25.0, "r²SCAN+rVV10": 0.0, "optB88-vdW": 25.0, "RPBE": 0.0}, {"member": "AlH3(N(CH3)3)", "note": "Any metal from the precursor by itself grows at this compound face's rates, though it would soon cover the face, so such growth may be false. As the precursor lands, a ligand already lets go of much of its hold on the metal, so its binding includes that, and its first barriers aren't those of the whole molecule. Whether a search finds such a form is partly chance, and can make similar precursors' binding differ by over 2 eV. The precursor's carbon has no sink in the model's main runs, so any that stays shuts the face, and limits the growth by assumption. A lack of deposition by the precursor alone, or a window's upper end, is therefore no sign that it's stable. In the other limit, if its carbon can also become graphite with no barrier, which may be too easy, the precursor alone first goes on depositing at 525 °C in rev-vdW-DF2. Only bare C atoms and chains become graphite, so any other fragments can jam the face, and delay that by over 100 K. In rev-vdW-DF2 at 400 °C a dose converts or removes nearly all of the main solid in the one layer within reach, so with a deeper reach it might go on.", "rev-vdW-DF2": 0.0, "r²SCAN+rVV10": 0.0, "optB88-vdW": 0.0, "RPBE": 0.0}, {"member": "AlI3 and then H2", "note": "Any metal from the precursor by itself grows at this compound face's rates, though it would soon cover the face, so such growth may be false. As the precursor lands, a ligand already lets go of much of its hold on the metal, so its binding includes that, and its first barriers aren't those of the whole molecule. Whether a search finds such a form is partly chance, and can make similar precursors' binding differ by over 2 eV. The precursor's carbon has no sink in the model's main runs, so any that stays shuts the face, and limits the growth by assumption. A lack of deposition by the precursor alone, or a window's upper end, is therefore no sign that it's stable. In the other limit, if its carbon can also become graphite with no barrier, which may be too easy, the precursor alone first goes on depositing at 525 °C in rev-vdW-DF2. Only bare C atoms and chains become graphite, so any other fragments can jam the face, and delay that by over 100 K. Up to 400 °C the film is etched as CuI in only some functionals (350 to 400 °C in RPBE), so that may be their error. At 350 °C that gas's vapour pressure is about 1e-5 Pa in rev-vdW-DF2, 1e-9 Pa in r²SCAN+rVV10, 1e-6 Pa in optB88-vdW and 1e2 Pa in RPBE.", "rev-vdW-DF2": 0.0, "r²SCAN+rVV10": 0.0, "optB88-vdW": 0.0, "RPBE": 0.0}], "agreement": {"margin": 25.0, "all methods but RPBE": {"on_each_member's_sign": {"agree": 0, "disagree": 0, "too_close_to_tell": 10}, "on_each_pair's_order": {"agree": 0, "disagree": 0, "too_close_to_tell": 45}}, "all methods": {"on_each_member's_sign": {"agree": 0, "disagree": 0, "too_close_to_tell": 10}, "on_each_pair's_order": {"agree": 0, "disagree": 0, "too_close_to_tell": 45}}, "r²SCAN+rVV10 against rev-vdW-DF2": {"on_each_member's_sign": {"agree": 0, "disagree": 0, "too_close_to_tell": 10}, "on_each_pair's_order": {"agree": 0, "disagree": 0, "too_close_to_tell": 45}, "mean_difference": -2.5, "mean_absolute_difference_as_percent_of_the_mean_size": null, "mean_absolute_difference_in_changes_between_members_as_percent_of_their_mean_size": null}, "optB88-vdW against rev-vdW-DF2": {"on_each_member's_sign": {"agree": 0, "disagree": 0, "too_close_to_tell": 10}, "on_each_pair's_order": {"agree": 0, "disagree": 0, "too_close_to_tell": 45}, "mean_difference": 0.0, "mean_absolute_difference_as_percent_of_the_mean_size": null, "mean_absolute_difference_in_changes_between_members_as_percent_of_their_mean_size": null}, "RPBE against rev-vdW-DF2": {"on_each_member's_sign": {"agree": 0, "disagree": 0, "too_close_to_tell": 10}, "on_each_pair's_order": {"agree": 0, "disagree": 0, "too_close_to_tell": 45}, "mean_difference": -2.5, "mean_absolute_difference_as_percent_of_the_mean_size": null, "mean_absolute_difference_in_changes_between_members_as_percent_of_their_mean_size": null}}}]}